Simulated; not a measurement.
{"series": "Single impacts of Cl at 5 eV on a rearranged form of bare β-Si₃N₄(0001), along the normal", "what_changes": "the aim", "about": "These values are gathered from the members' own records, and the series may have further members that aren't given here. A pair of members is compared in the methods that have both. The methods disagree on it if two put it in opposite orders, each by more than any stated margin, and it's otherwise too close to tell if one is within that margin. Signs are counted likewise. A percentage is null where the mean size is within the margin. Agreement between methods doesn't show that they're right.", "quantities": [{"quantity": "the share of its energy that the projectile takes away, in %", "methods_and_checks": ["Each value is from one trajectory of a neutral atom into a slab at rest, by Born–Oppenheimer dynamics in VASP in the functional that is named. It hasn't been checked against measurements. The periodic cells are small, which can change what leaves and the damage. Such cells were tested against much larger ones with Ar, on a learned potential. Where either cell lost an atom off its top, both lost as many in about 70%. The counts of broken bonds differed by 28% of their mean. Bonds are judged by distance."], "members": [{"member": "a point 0.1 Å from the highest Si atom", "note": "In r²SCAN: The Cl stays, and once relaxed lies 1.7 Å above the host's top, bonded to 1 Si (2.16 Å). Nothing leaves within 251 fs. Once relaxed, the slab's remaining atoms are within 0.4 Å of their places, and no bond between them is broken or new.", "r²SCAN": 0.0}, {"member": "point 1 of an evenly scattered sequence", "note": "In r²SCAN: The Cl stays, and once relaxed lies 1.2 Å above the host's top, bonded to 1 Si (2.04 Å). Nothing leaves within 257 fs. Once relaxed, the slab's remaining atoms are within 0.4 Å of their places, and no bond between them is broken or new. Its own record lists a doubt.", "r²SCAN": 0.0, "PBEsol": 0.0, "RPBE": 0.0}]}, {"quantity": "the projectile's greatest depth beneath the host's highest atom, in Å", "methods_and_checks": ["Each value is from one trajectory of a neutral atom into a slab at rest, by Born–Oppenheimer dynamics in VASP in the functional that is named. It hasn't been checked against measurements."], "members": [{"member": "a point 0.1 Å from the highest Si atom", "r²SCAN": -1.08}, {"member": "point 1 of an evenly scattered sequence", "note": "Its own record lists a doubt.", "r²SCAN": 0.2, "PBEsol": 0.25, "RPBE": 0.27}]}, {"quantity": "the greatest kinetic energy of any of the slab's atoms, in eV", "methods_and_checks": ["Each value is from one trajectory of a neutral atom into a slab at rest, by Born–Oppenheimer dynamics in VASP in the functional that is named. It hasn't been checked against measurements."], "members": [{"member": "a point 0.1 Å from the highest Si atom", "r²SCAN": 2.25}, {"member": "point 1 of an evenly scattered sequence", "note": "Its own record lists a doubt.", "r²SCAN": 0.71, "PBEsol": 0.89, "RPBE": 0.62}]}, {"quantity": "the potential energy at the step with the greatest force on the projectile, in eV", "methods_and_checks": ["Single points in VASP on structures from one r²SCAN trajectory for each member, counted from the slab at rest and the projectile far away. All the methods share those structures, and what an impact leaves is partly chance, so their agreement doesn't make a jump between members a trend. No such energy has been checked against a measurement."], "members": [{"member": "a point 0.1 Å from the highest Si atom", "r²SCAN": 2.86, "r²SCAN+rVV10": 2.73, "PBEsol": 2.55, "RPBE": 3.39}, {"member": "point 1 of an evenly scattered sequence", "note": "Its own record lists a doubt.", "r²SCAN": 2.92, "r²SCAN+rVV10": 2.73, "PBEsol": 2.4, "RPBE": 3.47}], "agreement": {"margin": 0.2, "all methods": {"on_each_member's_sign": {"agree": 2, "disagree": 0}, "on_each_pair's_order": {"agree": 0, "disagree": 0, "too_close_to_tell": 1}}, "r²SCAN+rVV10 against r²SCAN": {"on_each_member's_sign": {"agree": 2, "disagree": 0}, "on_each_pair's_order": {"agree": 0, "disagree": 0, "too_close_to_tell": 1}, "mean_difference": -0.16, "mean_absolute_difference_as_percent_of_the_mean_size": 5.5, "mean_absolute_difference_in_changes_between_members_as_percent_of_their_mean_size": null}, "PBEsol against r²SCAN": {"on_each_member's_sign": {"agree": 2, "disagree": 0}, "on_each_pair's_order": {"agree": 0, "disagree": 0, "too_close_to_tell": 1}, "mean_difference": -0.415, "mean_absolute_difference_as_percent_of_the_mean_size": 14.4, "mean_absolute_difference_in_changes_between_members_as_percent_of_their_mean_size": null}, "RPBE against r²SCAN": {"on_each_member's_sign": {"agree": 2, "disagree": 0}, "on_each_pair's_order": {"agree": 0, "disagree": 0, "too_close_to_tell": 1}, "mean_difference": 0.54, "mean_absolute_difference_as_percent_of_the_mean_size": 18.7, "mean_absolute_difference_in_changes_between_members_as_percent_of_their_mean_size": null}}}, {"quantity": "the lasting energy of the relaxed slab and of all that left it, in eV", "methods_and_checks": ["Single points in VASP on structures from one r²SCAN trajectory for each member, counted from the slab at rest and the projectile far away. All the methods share those structures, and what an impact leaves is partly chance, so their agreement doesn't make a jump between members a trend. No such energy has been checked against a measurement. The periodic cells are small, which can change what leaves and the damage. Such cells were tested against much larger ones with Ar, on a learned potential. Where either cell lost an atom off its top, both lost as many in about 70%. The counts of broken bonds differed by 28% of their mean. Bonds are judged by distance."], "members": [{"member": "a point 0.1 Å from the highest Si atom", "r²SCAN": -1.34, "r²SCAN+rVV10": -1.46, "PBEsol": -1.59, "RPBE": -1.12}, {"member": "point 1 of an evenly scattered sequence", "note": "Its own record lists a doubt.", "r²SCAN": -3.3, "r²SCAN+rVV10": -3.42, "PBEsol": -3.29, "RPBE": -2.81}], "agreement": {"margin": 0.3, "all methods": {"on_each_member's_sign": {"agree": 2, "disagree": 0}, "on_each_pair's_order": {"agree": 1, "disagree": 0}}, "r²SCAN+rVV10 against r²SCAN": {"on_each_member's_sign": {"agree": 2, "disagree": 0}, "on_each_pair's_order": {"agree": 1, "disagree": 0}, "mean_difference": -0.12, "mean_absolute_difference_as_percent_of_the_mean_size": 5.2, "mean_absolute_difference_in_changes_between_members_as_percent_of_their_mean_size": 0.0}, "PBEsol against r²SCAN": {"on_each_member's_sign": {"agree": 2, "disagree": 0}, "on_each_pair's_order": {"agree": 1, "disagree": 0}, "mean_difference": -0.12, "mean_absolute_difference_as_percent_of_the_mean_size": 5.6, "mean_absolute_difference_in_changes_between_members_as_percent_of_their_mean_size": 13.3}, "RPBE against r²SCAN": {"on_each_member's_sign": {"agree": 2, "disagree": 0}, "on_each_pair's_order": {"agree": 1, "disagree": 0}, "mean_difference": 0.355, "mean_absolute_difference_as_percent_of_the_mean_size": 15.3, "mean_absolute_difference_in_changes_between_members_as_percent_of_their_mean_size": 13.8}}}]}